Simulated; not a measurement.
{"material": "Pm-3m ScRh₃(110) on P-3m1 Cs₂PtC₂(10-10)", "family": "metals on semiconductors and insulators", "design": {"substrate": "Cs2PtC2", "film": "ScRh3", "fit": 1}, "method": "One abrupt interface between two stoichiometric slabs in vacuum, at 0 K, with the film strained to the substrate. Each crystal was relaxed beforehand in r²SCAN+rVV10 in VASP. The learned potential PET-MAD ranked its faces and endings, and with D3 chose the arrangement, and but for a ferromagnet set the film's thinning and inner displacements and each slab's far face, which DFT holds as they are. r²SCAN+rVV10 in our DFT code (PAW, 480 eV, dipole correction) relaxed up to 6 Å on each side of the interface, and the same atoms of each slab alone, for up to three pairs of endings. The values are those of the pair with the highest work of separation less what its two cuts cost in the potential. Band edges are those of the unstrained bulk crystals in HSE06, plus any spin–orbit shift from r²SCAN in VASP, lined up by the atoms' potentials in each slab's middle, and followed to the interface along any field there.", "check_against_measurements": {"summary": "The barriers were compared with published measurements on 249 pairs, whatever face was measured and with a pair's two barriers related by its measured gap, and were 0.45 eV off for electrons and 0.53 for holes (root mean square), with the largest misses on wide gaps. Their differences between two substrates under one metal beat predicting none, though for electrons only narrowly without the gaps of over 5 eV, but those between two metals on one substrate didn't: they were 0.44 eV off against 0.38, though 70% of those measured at 0.2 eV or more had the right sign. The works were compared with those of 62 pairs, mostly from liquid drops on ceramics or glass and then raised by 28% (the median by which the solid metals' calculated surface energies exceed their liquids' measured surface tensions), and were 0.76 J/m² too high on average, most of all on nitrides, SiC and diamond, and their differences were worse than predicting none (1.04 against 0.54 J/m²). The dipole is unchecked. Where two metals' barriers were calculated to differ by 0.65 eV or more, the measured difference was typically a third of that, so a ranking of metals is the calculation's, and may not hold in real contacts. The 25 electron barriers that were calculated at 0.6 eV or less, with 1.5 eV or more for holes, were 0.5 eV too low on average. About a fifth of the library was added after this comparison: most of its magnets, ordered alloys and semimetals, every crystal of over 24 atoms, and those with Pr, Nd or a noble gas. Eleven electron barriers with those metals, seven of them Cr's, were then 0.77 eV off, or 0.43 without Cr on BN, which was 2.2 eV too low. Three more were stopped unfinished.", "properties": {"electron barrier": {"bar": "missed, with an error in a change of substrate of 0.63 eV, against a bar of 0.40 and 1.31 for predicting no change", "least_change_taken_as_resolved": "0.65 eV"}, "hole barrier": {"bar": "missed, with an error in a change of substrate of 0.80 eV, against a bar of 0.40 and 1.71 for predicting no change", "least_change_taken_as_resolved": "0.8 eV"}}, "failed": {"a barrier's change between two metals on one substrate": "an error of 0.44 eV, against a bar of 0.40 and 0.38 for predicting no change", "work of separation": "an error in a change of 1.04 J/m², against a bar of 0.45 and 0.54 for predicting no change"}}, "known_limit": "Against measurements of liquid metals on crystals with a gap, this method's works of separation did worse than predicting no change. They are those of ideal, clean faces, and can be many times the measured ones, above all on diamond, SiC and nitrides. Where a line on other endings gives only their values, their warnings weren't printed. Such an ending may have a field, charge in its bands, next to no gap or rearranged atoms, as about half of those in a test of junctions did.", "warnings": ["Nothing tests whether the two crystals would react, or whether this interface could be grown. Other faces, endings or oxygen contents can give very different values."], "caution": "Some of these results are doubtful; see the notes after them.", "substrate": {"formula": "Cs2PtC2", "space_group": "P-3m1", "lattice_lengths_A": [5.638, 5.638, 5.199], "face": "(10-10)", "cells_in_the_ending": 1, "outer_planes_before_relaxing": "Cs, PtC₂ at 1.6 Å", "hse06_gap_eV": 1.51, "spin_orbit_coupling_included": true, "bare_ionisation_energy_eV": 1.82, "bare_electron_affinity_eV": 0.31}, "film": {"formula": "ScRh3", "space_group": "Pm-3m", "lattice_lengths_A": [3.891, 3.891, 3.891], "face": "(110)", "cells_in_the_ending": 1, "outer_planes_before_relaxing": "ScRh, Rh₂ at 1.4 Å, ScRh at 2.8 Å", "bare_work_function_eV": 3.83}, "fit": "4 cells of ScRh₃(110) on 3 of Cs₂PtC₂(10-10), with [1-10] along [1-210], in 87.9 Å² and 155 atoms; the film is strained by +2.5% and +0.2% in the plane and −0.5% along its normal", "values": {"electron_barrier_eV": 0.38, "hole_barrier_eV": 1.14, "work_of_separation_J_per_m2": 0.75, "shortest_distance_across_A": 2.54, "interface_dipole_eV": 3.15}, "standard_errors": {}, "definitions": {"electron_barrier_eV": "The substrate's conduction edge less the Fermi level.", "hole_barrier_eV": "The Fermi level less the substrate's valence edge.", "work_of_separation_J_per_m2": "The energy to part the interface into two relaxed slabs, with the film still strained.", "shortest_distance_across_A": "The shortest distance between an atom of the substrate and one of the film.", "interface_dipole_eV": "How far joining raises the film's levels against the substrate's, from where a common vacuum level puts them."}, "search": ["the learned potential PET-MAD, with D3's dispersion, relaxed 32 placings of 2 pairs of endings, and has a work of separation of 0.85 J/m² for this one", "Cs₂PtC₂ ends, before relaxing and in one cell of its face, in Cs, PtC₂ at 1.6 Å", "ScRh₃ ends, before relaxing and in one cell of its face, in ScRh, Rh₂ at 1.4 Å, ScRh at 2.8 Å"], "other_endings": ["in the same DFT with ScRh₃ ending in Rh₂, ScRh at 1.4 Å, Rh₂ at 2.8 Å, which ranks 0.23 J/m² behind: electron barrier 1.48 eV, hole barrier 0.04 eV, dipole +2.63 eV and work of separation 0.52 J/m²"], "bonding": "shortest distance across 2.54 Å (Sc–C, the film's atom first); contacts within 1.17 times their covalent radii and 0.7 Å of both atoms' shortest: Sc–C 2.3 per nm² at 2.54–2.59 Å, Rh–Cs 9.1 per nm² at 2.74–3.68 Å, Sc–Pt 4.5 per nm² at 2.95–3.08 Å", "structure": {"cell_A": [[0.0, 5.638, 0.0], [-15.596, 0.0, 0.0], [0.0, 0.0, 50.4]], "symbols": "Cs Pt C C Cs Cs Pt C C Cs Cs Pt C C Cs Cs Pt C C Cs Cs Pt C C Cs Cs Pt C C Cs Cs Pt C C Cs Cs Pt C C Cs Cs Pt C C Cs Cs Pt C C Cs Cs Pt C C Cs Cs Pt C C Cs Cs Pt C C Cs Cs Pt C C Cs Cs Pt C C Cs Rh Rh Sc Rh Rh Rh Sc Rh Rh Rh Sc Rh Rh Rh Sc Rh Rh Rh Sc Rh Rh Rh Sc Rh Rh Rh Sc Rh Rh Rh Sc Rh Rh Rh Sc Rh Rh Rh Sc Rh Rh Rh Sc Rh Rh Rh Sc Rh Rh Rh Sc Rh Rh Rh Sc Rh Rh Rh Sc Rh Rh Rh Sc Rh Rh Rh Sc Rh Rh Rh Sc Rh Rh Rh Sc Rh Rh Rh Sc Rh", "substrate_atoms": 75, "positions_from_the_learned_potential_A": [[-6.79, 2.84, 7.03], [-10.11, 0.01, 8.59], [-6.88, 0.01, 8.63], [-8.14, 0.01, 8.61], [-8.97, 2.82, 10.28], [-6.64, 5.64, 11.85], [-10.4, 2.82, 13.48], [-7.16, 2.82, 13.48], [-8.43, 2.82, 13.48], [-8.96, 0.0, 15.1], [-6.64, 2.82, 16.73], [-10.4, 0.0, 18.36], [-7.16, 0.0, 18.36], [-8.43, 0.0, 18.36], [-8.96, 2.82, 19.99], [-6.64, 5.64, 21.61], [-10.4, 2.82, 23.24], [-7.16, 2.82, 23.24], [-8.43, 2.82, 23.24], [-8.94, 5.63, 24.78], [-6.75, 2.8, 26.27], [-11.55, 5.62, 28.25], [-8.32, 5.62, 28.04], [-9.58, 5.62, 28.02], [-9.06, 2.8, 29.18], [-1.59, 2.84, 7.03], [-4.91, 0.01, 8.59], [-1.68, 0.01, 8.63], [-2.94, 0.01, 8.61], [-3.77, 2.82, 10.28], [-1.44, 5.64, 11.85], [-5.2, 2.82, 13.48], [-1.96, 2.82, 13.48], [-3.23, 2.82, 13.48], [-3.76, 0.0, 15.1], [-1.44, 2.82, 16.73], [-5.2, 0.0, 18.36], [-1.96, 0.0, 18.36], [-3.23, 0.0, 18.36], [-3.76, 2.82, 19.99], [-1.44, 5.64, 21.61], [-5.2, 2.82, 23.24], [-1.96, 2.82, 23.24], [-3.23, 2.82, 23.24], [-3.6, 5.63, 25.09], [-1.27, 2.8, 27.22], [-6.35, 5.62, 28.28], [-3.12, 5.62, 28.63], [-4.37, 5.62, 28.44], [-4.76, 2.8, 29.23], [-11.99, 2.84, 7.03], [-15.31, 0.01, 8.59], [-12.07, 0.01, 8.63], [-13.34, 0.01, 8.61], [-14.16, 2.82, 10.28], [-11.84, 5.64, 11.85], [0.0, 2.82, 13.48], [-12.36, 2.82, 13.48], [-13.63, 2.82, 13.48], [-14.16, 0.0, 15.1], [-11.84, 2.82, 16.73], [0.0, 0.0, 18.36], [-12.36, 0.0, 18.36], [-13.63, 0.0, 18.36], [-14.16, 2.82, 19.99], [-11.84, 5.64, 21.61], [0.0, 2.82, 23.24], [-12.36, 2.82, 23.24], [-13.63, 2.82, 23.24], [-14.16, 5.63, 25.03], [-11.5, 2.8, 26.27], [-1.15, 5.62, 28.85], [-13.53, 5.63, 28.39], [-14.78, 5.62, 28.59], [-13.33, 2.8, 29.27], [-12.94, 4.16, 43.37], [-12.94, 1.45, 43.37], [-10.99, 5.63, 42.16], [-10.99, 2.81, 42.19], [-12.94, 1.37, 40.77], [-12.94, 4.24, 40.77], [-10.99, 2.81, 39.42], [-10.99, 5.62, 39.41], [-12.94, 4.21, 38.05], [-12.94, 1.4, 38.05], [-10.99, 5.62, 36.69], [-10.99, 2.8, 36.69], [-12.93, 1.39, 35.32], [-12.93, 4.22, 35.32], [-10.99, 2.81, 34.02], [-11.02, 5.62, 33.88], [-12.99, 4.21, 32.57], [-12.99, 1.39, 32.57], [-11.04, 5.62, 31.19], [-11.01, 2.8, 31.44], [-1.24, 4.16, 43.37], [-1.24, 1.45, 43.37], [-14.89, 5.63, 42.16], [-14.89, 2.81, 42.19], [-1.24, 1.37, 40.77], [-1.24, 4.24, 40.77], [-14.89, 2.81, 39.42], [-14.89, 5.62, 39.41], [-1.24, 4.21, 38.05], [-1.24, 1.4, 38.05], [-14.89, 5.62, 36.69], [-14.89, 2.8, 36.69], [-1.24, 1.39, 35.35], [-1.24, 4.22, 35.35], [-14.88, 2.81, 34.03], [-14.87, 5.62, 33.93], [-1.24, 4.26, 32.68], [-1.24, 1.35, 32.68], [-15.0, 5.62, 31.17], [-15.08, 2.8, 31.4], [-5.14, 4.16, 43.37], [-5.14, 1.45, 43.37], [-3.19, 5.63, 42.16], [-3.19, 2.81, 42.19], [-5.14, 1.37, 40.77], [-5.14, 4.24, 40.77], [-3.19, 2.81, 39.42], [-3.19, 5.62, 39.41], [-5.14, 4.21, 38.05], [-5.14, 1.4, 38.05], [-3.19, 5.62, 36.69], [-3.19, 2.8, 36.69], [-5.15, 1.38, 35.32], [-5.15, 4.22, 35.32], [-3.2, 2.81, 34.03], [-3.21, 5.62, 33.93], [-5.08, 4.21, 32.56], [-5.09, 1.39, 32.56], [-3.07, 5.62, 31.15], [-3.0, 2.8, 31.4], [-9.04, 4.16, 43.37], [-9.04, 1.45, 43.37], [-7.09, 5.63, 42.16], [-7.09, 2.81, 42.19], [-9.04, 1.37, 40.77], [-9.04, 4.24, 40.77], [-7.09, 2.81, 39.42], [-7.09, 5.62, 39.41], [-9.04, 4.21, 38.05], [-9.04, 1.4, 38.05], [-7.09, 5.62, 36.69], [-7.09, 2.8, 36.69], [-9.04, 1.38, 35.3], [-9.04, 4.23, 35.3], [-7.08, 2.81, 34.02], [-7.06, 5.62, 33.88], [-9.03, 4.24, 32.57], [-9.03, 1.36, 32.57], [-7.02, 5.62, 31.17], [-7.06, 2.8, 31.44]], "relaxed_positions_A": [[-6.79, 2.84, 7.03], [-10.11, 0.01, 8.59], [-6.88, 0.01, 8.63], [-8.14, 0.01, 8.61], [-8.97, 2.82, 10.28], [-6.64, 5.64, 11.85], [-10.4, 2.82, 13.48], [-7.16, 2.82, 13.48], [-8.43, 2.82, 13.48], [-8.96, 0.0, 15.1], [-6.64, 2.82, 16.73], [-10.4, 0.0, 18.36], [-7.16, 0.0, 18.36], [-8.43, 0.0, 18.36], [-8.96, 2.82, 19.99], [-6.64, 5.64, 21.61], [-10.4, 2.82, 23.24], [-7.16, 2.82, 23.24], [-8.43, 2.82, 23.24], [-8.96, 5.63, 24.76], [-6.79, 2.81, 26.29], [-11.57, 5.62, 28.18], [-8.34, 5.62, 27.99], [-9.6, 5.62, 27.98], [-9.06, 2.8, 29.16], [-1.59, 2.84, 7.03], [-4.91, 0.01, 8.59], [-1.68, 0.01, 8.63], [-2.94, 0.01, 8.61], [-3.77, 2.82, 10.28], [-1.44, 5.64, 11.85], [-5.2, 2.82, 13.48], [-1.96, 2.82, 13.48], [-3.23, 2.82, 13.48], [-3.76, 0.0, 15.1], [-1.44, 2.82, 16.73], [-5.2, 0.0, 18.36], [-1.96, 0.0, 18.36], [-3.23, 0.0, 18.36], [-3.76, 2.82, 19.99], [-1.44, 5.64, 21.61], [-5.2, 2.82, 23.24], [-1.96, 2.82, 23.24], [-3.23, 2.82, 23.24], [-3.63, 5.63, 25.09], [-1.25, 2.81, 27.17], [-6.37, 5.62, 28.19], [-3.14, 5.62, 28.62], [-4.39, 5.62, 28.4], [-4.69, 2.8, 29.19], [-11.99, 2.84, 7.03], [-15.31, 0.01, 8.59], [-12.07, 0.01, 8.63], [-13.34, 0.01, 8.61], [-14.16, 2.82, 10.28], [-11.84, 5.64, 11.85], [0.0, 2.82, 13.48], [-12.36, 2.82, 13.48], [-13.63, 2.82, 13.48], [-14.16, 0.0, 15.1], [-11.84, 2.82, 16.73], [0.0, 0.0, 18.36], [-12.36, 0.0, 18.36], [-13.63, 0.0, 18.36], [-14.16, 2.82, 19.99], [-11.84, 5.64, 21.61], [0.0, 2.82, 23.24], [-12.36, 2.82, 23.24], [-13.63, 2.82, 23.24], [-14.25, 5.63, 25.08], [-11.43, 2.81, 26.3], [-1.17, 5.63, 28.82], [-13.55, 5.62, 28.38], [-14.8, 5.62, 28.6], [-13.39, 2.8, 29.23], [-12.94, 4.16, 43.35], [-12.94, 1.45, 43.35], [-10.98, 5.63, 42.15], [-10.99, 2.8, 42.17], [-12.93, 1.37, 40.76], [-12.94, 4.24, 40.76], [-10.99, 2.81, 39.41], [-10.99, 5.62, 39.4], [-12.94, 4.21, 38.04], [-12.94, 1.39, 38.04], [-10.99, 5.62, 36.67], [-10.99, 2.8, 36.67], [-12.93, 1.39, 35.31], [-12.93, 4.22, 35.31], [-10.98, 2.8, 34.01], [-11.01, 5.62, 33.9], [-12.99, 4.21, 32.55], [-12.99, 1.39, 32.55], [-11.06, 5.62, 31.22], [-11.02, 2.8, 31.43], [-1.24, 4.16, 43.35], [-1.24, 1.45, 43.35], [-14.88, 5.63, 42.15], [-14.88, 2.8, 42.17], [-1.24, 1.37, 40.76], [-1.24, 4.24, 40.76], [-14.88, 2.81, 39.41], [-14.89, 5.62, 39.4], [-1.24, 4.21, 38.04], [-1.24, 1.39, 38.04], [-14.89, 5.62, 36.67], [-14.89, 2.8, 36.67], [-1.24, 1.39, 35.33], [-1.24, 4.21, 35.33], [-14.86, 2.8, 34.02], [-14.88, 5.62, 33.93], [-1.24, 4.23, 32.66], [-1.24, 1.37, 32.66], [-14.99, 5.62, 31.18], [-15.07, 2.8, 31.39], [-5.14, 4.16, 43.35], [-5.14, 1.45, 43.35], [-3.19, 5.63, 42.15], [-3.19, 2.8, 42.17], [-5.14, 1.37, 40.76], [-5.14, 4.24, 40.76], [-3.19, 2.81, 39.41], [-3.19, 5.62, 39.4], [-5.14, 4.21, 38.04], [-5.14, 1.39, 38.04], [-3.19, 5.62, 36.67], [-3.19, 2.8, 36.67], [-5.14, 1.39, 35.31], [-5.14, 4.22, 35.31], [-3.22, 2.8, 34.02], [-3.2, 5.62, 33.92], [-5.09, 4.22, 32.55], [-5.09, 1.39, 32.55], [-3.07, 5.62, 31.16], [-3.01, 2.8, 31.39], [-9.04, 4.16, 43.35], [-9.04, 1.45, 43.35], [-7.09, 5.63, 42.15], [-7.09, 2.8, 42.17], [-9.04, 1.37, 40.76], [-9.04, 4.24, 40.76], [-7.09, 2.81, 39.41], [-7.09, 5.62, 39.4], [-9.04, 4.21, 38.04], [-9.04, 1.39, 38.04], [-7.09, 5.62, 36.67], [-7.09, 2.8, 36.67], [-9.04, 1.38, 35.31], [-9.04, 4.22, 35.31], [-7.09, 2.8, 34.0], [-7.06, 5.62, 33.89], [-9.04, 4.24, 32.55], [-9.04, 1.36, 32.55], [-7.01, 5.62, 31.21], [-7.05, 2.8, 31.43]], "largest_force_eV_per_A": 0.026}, "notes_on_the_results": {"warnings": ["The interface has rearranged, moving an atom of Pt in Cs₂PtC₂ by 1.4 Å. The work includes that, and another search could end elsewhere."]}, "run_times": ["structure search with the learned potential PET-MAD and D3 (155 atoms): 407 s on 16 vCPUs (AMD EPYC).", "r²SCAN+rVV10 potentials and edges of a bulk crystal in our DFT code (5 atoms): 6 s on 16 vCPUs (AMD EPYC).", "HSE06 band edges of a bulk crystal in our DFT code (5 atoms): 8 s on 16 vCPUs (AMD EPYC).", "r²SCAN+rVV10 relaxation of a slab in our DFT code, 5 runs (75 to 155 atoms): 126 to 1,066 s each on 16 vCPUs (AMD EPYC, Intel Xeon).", "r²SCAN+rVV10 single point of a slab in our DFT code, 2 runs (155 atoms): 210 to 243 s each on 60 vCPUs (AMD EPYC).", "r²SCAN+rVV10 single point of a slab in our DFT code, 3 runs (75 to 80 atoms): 66 to 98 s each on 16 vCPUs (AMD EPYC)."]}